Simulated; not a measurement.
{"formula": "CsSr4(BO3)3", "space_group": "Ama2", "property": "Bader charges", "method": {"name": "r²SCAN, with Bader's analysis of the density", "program": "our DFT code", "known_error": "In our tests on over 100 crystals, our DFT code's and VASP's mean charges of an element differed by 0.01 e in the median, and by about 0.3 e at most, in perchlorates, where our DFT code's match a calculation with all the electrons."}, "notes": ["A Bader charge is not an oxidation state: in a salt it's usually smaller, and in an alloy it also counts how the atoms share the space.", "Our own script averages the atoms' charges, and gives any maximum of the density on a bond between two like atoms of a non-metal or metalloid to those atoms.", "The remaining notes are on the crystal's structure and ground state.", "The gap in r²SCAN is typically 20 to 30% too narrow, by our tests."], "values": {"mean_charges_e": {"Cs": 0.82, "Sr": 1.63, "B": 2.38, "O": -1.61}, "mean_basin_volumes_Å3": {"Cs": 28.4, "Sr": 16.1, "B": 1.6, "O": 15.4}}, "structure": {"cell": {"a": 11.066, "b": 12.274, "c": 6.943}, "sites": [["Cs", "4b", 0.25, 0.0831, 0.0045], ["Sr", "4a", 0, 0, 0.4838], ["Sr", "4b", 0.25, 0.3513, 0.2608], ["Sr", "8c", 0.03, 0.2863, 0.6309], ["B", "4a", 0, 0, 0.9165], ["B", "4b", 0.25, 0.1254, 0.4512], ["B", "4b", 0.25, 0.3305, 0.8433], ["O", "4a", 0, 0, 0.1145], ["O", "4b", 0.25, 0.0383, 0.5727], ["O", "4b", 0.25, 0.3464, 0.6479], ["O", "8c", 0.0264, 0.4046, 0.3169], ["O", "8c", 0.1414, 0.1704, 0.382], ["O", "8c", 0.1414, 0.3167, 0.9432]], "relaxed_in": "r²SCAN", "starting_structure": "a guess, made by putting other elements into another crystal's structure, and relaxing or resizing it with learned potentials"}, "ground_state": {"method": "r²SCAN", "program": "our DFT code", "energy_above_hull_meV_per_atom": 0, "magnetic_order": "none"}, "run_times": {"this_property": ["Our DFT code, r²SCAN single point with Bader charges (34 atoms, 108 k-points): 42 s on 16 vCPUs (Intel Xeon)."]}}